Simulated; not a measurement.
{"formula": "Hf2Ag3", "space_group": "P4/nmm", "property": "orbital make-up of the electronic states", "method": {"name": "r²SCAN, with Löwdin's projections of the states", "program": "our DFT code", "known_error": "In our tests on 61 crystals, our DFT code and VASP agreed within 0.05 eV on a centre and 1 point on a share nine times in ten, but another choice of orbitals often changes a share by 10 to 60% of itself, and typically moves a centre by 0.1 eV, or by 0.3 for an early metal's d and 0.7 for a metal's p."}, "notes": ["Our DFT code projects the states on free atoms' orbitals, made orthogonal by Löwdin's method, and our own script averages over energy, so counts and shares are approximate.", "A shell's centre is the mean energy of the middle 80% of its filled states, over all its element's atoms, and its marks are the means around their 10% and 90% points. Its count includes its share of the bonds, so a formally empty shell has one too.", "Energies are from the Fermi level, and states are counted down to −12 eV, or −17 for Hf 5d. A shell may have gaps between its marks, so its centre is a mean and needn't be a level. Weight in a distant band can pull a mark far out, and the centre too.", "Densities of states are of both spins, and are converged to about 5%, except beside narrow peaks and in dips. Those at the Fermi level are averaged over about 0.1 eV, so beside a steep edge they take in its tail.", "The rest of the states lies in shells that aren't named, such as most elements' outer s, or in no orbital, as between the atoms. Most metals' empty p shells aren't projected on, so their neighbours' counts and shares take in part of that weight.", "These states are calculated without spin–orbit coupling, which would split Hf 5d.", "The remaining notes are on the crystal's structure and ground state.", "r²SCAN can give a metal moments that are too large, or that the real one lacks, and can choose the wrong order."], "caution": "The crystal's structure or ground state is in some doubt; see the notes after the results.", "structure": {"origin_choice": 2, "cell": {"a": 3.476, "c": 15.537}, "sites": [["Hf", "2c", 0.25, 0.25, 0.059], ["Hf", "2c", 0.25, 0.25, 0.6465], ["Ag", "2c", 0.25, 0.25, 0.2552], ["Ag", "2c", 0.25, 0.25, 0.4543], ["Ag", "2c", 0.25, 0.25, 0.8388]], "relaxed_in": "r²SCAN", "starting_structure": "a guess, made by putting other elements into a structure that a learned potential had relaxed, and scaling its cell"}, "values": {"filled_shells": {"Hf 5d": {"electrons_per_atom": 3.1, "centre_eV": -2.1, "lower_mark_eV": -5.9, "upper_mark_eV": -0.4}, "Ag 4d": {"electrons_per_atom": 9.7, "centre_eV": -5.59, "lower_mark_eV": -6.6, "upper_mark_eV": -4.5}}, "states_at_the_fermi_level_per_eV_per_atom": 0.25, "mean_states_per_eV_per_atom_in_ranges_from_the_fermi_level": {"−1.5 to 0 eV": 0.54, "−0.3 to 0 eV": 0.38, "0 to 0.3 eV": 0.25, "0 to 1.5 eV": 0.61}, "shares_at_the_fermi_level_percent": {"Hf 5d": 66, "Ag 4d": 5, "the rest": 28}, "states_at_the_fermi_level_per_eV_per_atom_of_its_element": {"Hf 5d": 0.42, "Ag 4d": 0.022}}, "ground_state": {"method": "r²SCAN", "program": "our DFT code", "energy_above_hull_meV_per_atom": 42, "magnetic_order": "antiferromagnetic", "kind_of_order_is_decided_in_this_method": false}, "notes_on_the_results": {"notes": ["Within 1.5 eV of the Fermi level the density of states, per eV and atom and averaged over about 0.1 eV, is highest (1.05) at the upper end of that range. Within 1.5 eV of the Fermi level it is lowest (0.23) at +0.10 eV.", "The remaining notes are on the crystal's structure and ground state.", "The magnetic order is undecided, since the lowest states are too close to rank with confidence."]}, "run_times": {"this_property": ["Our DFT code, r²SCAN single point with density of states (20 atoms, 300 k-points, 1,083-point k-mesh for the density of states, spin-polarised): 3.0 min on 16 vCPUs (Intel Xeon)."]}}